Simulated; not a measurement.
{"property": "segregation of a dopant, solute or vacancy to a planar fault", "host": "W", "host_structure": "bcc", "fault": "top of the slip by 1/2[1 -1 1] on (1 1 0)", "guest": "a vacancy of W", "series": ["Guests on sites of W at the top of the slip by 1/2[1 -1 1] on (1 1 0) in bcc W"], "definition": "A segregation energy is that of the cell with the guest at a site, less that with it at the reference, 10.2 Å from the fault's middle. A negative one means that the fault binds the guest. The crystal has slipped by 0.50 of the vector, where its energy is highest, so a negative one lowers the barrier to slip.", "method": "r²SCAN, with plane waves and PAW, in a fixed periodic cell of 120 sites, in which the faults lie 23 Å apart and the guest 9.0 Å from its images. The learned potential PET-MAD, which knows no charge, relaxed 15 starts, with the guest or its neighbours pushed off each site. r²SCAN relaxed every atom, from each ideal site, keeping each start's symmetry, with each atomic plane's centre held sideways. The plane waves faded out smoothly about a cutoff of 330 eV, with Gaussian smearing of 0.2 eV, and energies are taken to zero width. It was relaxed on 4×3×1 k-points, and its energy is on 7×6×2 (generalised). The DFT code's search for lower electronic states ran on each final structure, on the coarser mesh, and included magnetic ones. PBEsol and RPBE repeated the main sites as single points on r²SCAN's structures, at 330 and 330 eV. The structures were scaled by 0.995 for PBEsol and 1.009 for RPBE, which brings the pure host to that functional's own volume. There is no spin–orbit coupling, and no vibration or temperature. Neighbours are listed out to 3.35 Å, or to 1.22 times the nearest one's distance if that is more.", "known_errors": "These segregation energies haven't been checked against measurements. Wider or longer cells, or denser k-meshes, moved the energies of ten substitutional solutes in nonmagnetic elemental metals by 0.005 eV (5%) on average, and at most by 0.02. Larger cells weren't tried in compounds. A search with three times the starts and no symmetry changed one of 13 cases drawn at random, none of them an interstitial, by over 0.01 eV. That was Ni in TiN, by 0.06, which can leave its site in several directions. A metal's expansion is an estimate, corrected by the finer mesh's stress and a guessed stiffness, and can differ by 0.05 Å from its relaxed structure's.", "doubts": ["Some of these results are doubtful; see the notes after them."], "segregation_energy_on_the_site_nearest_the_fault's_middle_eV": {"r2SCAN": -0.958, "PBEsol": -0.756, "RPBE": -0.77}, "agreement": "The methods agree on the sign. They span 0.202, or 24% of their mean size.", "sites": [{"height_ang": -1.22, "segregation_energy_eV": {"r2SCAN": -0.958, "PBEsol": -0.756, "RPBE": -0.77}, "r2SCAN": {"without_the_guest": {"neighbours_ang": "6 W at 2.744, 2 W at 2.796, 4 W at 3.169", "bader_charge_e": 0.0}, "neighbours_ang": "1 W at 2.678, 1 W at 2.684, 4 W at 2.705, 2 W at 2.709, 2 W at 3.137, 2 W at 3.151", "segregation_on_the_coarser_mesh_eV": -1.024}}, {"height_ang": -3.46, "segregation_energy_eV": {"r2SCAN": -0.209, "PBEsol": -0.103, "RPBE": -0.136}, "r2SCAN": {"without_the_guest": {"neighbours_ang": "2 W at 2.738, 6 W at 2.744, 2 W at 3.164, 4 W at 3.169", "bader_charge_e": 0.0}, "neighbours_ang": "2 W at 2.695, 2 W at 2.707, 4 W at 2.723, 4 W at 3.134, 2 W at 3.153", "segregation_on_the_coarser_mesh_eV": -0.224}}, {"height_ang": -5.69, "segregation_energy_eV": {"r2SCAN": 0.035}, "r2SCAN": {"without_the_guest": {"neighbours_ang": "2 W at 2.738, 6 W at 2.744, 4 W at 3.166, 2 W at 3.169", "bader_charge_e": 0.0}, "neighbours_ang": "2 W at 2.702, 4 W at 2.717, 2 W at 2.724, 2 W at 3.128, 2 W at 3.140, 2 W at 3.151", "segregation_on_the_coarser_mesh_eV": 0.031}}, {"height_ang": -7.93, "segregation_energy_eV": {"r2SCAN": 0.039}, "r2SCAN": {"without_the_guest": {"neighbours_ang": "8 W at 2.745, 6 W at 3.169", "bader_charge_e": 0.0}, "neighbours_ang": "3 W at 2.713, 3 W at 2.717, 2 W at 2.724, 4 W at 3.137, 2 W at 3.149", "segregation_on_the_coarser_mesh_eV": 0.062}}, {"height_ang": -10.18, "role": "the reference", "stands_at_eV": 0.0, "r2SCAN": {"without_the_guest": {"neighbours_ang": "8 W at 2.744, 6 W at 3.169", "bader_charge_e": 0.0}, "neighbours_ang": "5 W at 2.717, 3 W at 2.722, 2 W at 3.135, 2 W at 3.139, 2 W at 3.149"}}], "relaxation_volume_at_the_reference_from_the_cell's_pressure_r2SCAN_ang3": -5.6, "clean_fault_r2SCAN": {"energy_mJ_per_m2": 1942, "expansion_along_the_normal_ang": 0.18, "volume_for_each_site_ang3": 16.04}, "perfect_crystal_r2SCAN": {"space_group": "Im-3m (229)", "unstrained_cell_to_which_the_indices_refer": {"a_ang": 3.169, "b_ang": 3.169, "c_ang": 3.169, "alpha": 90.0, "beta": 90.0, "gamma": 90.0}, "bulk_modulus_at_fixed_shape_and_sites_GPa": 319}, "structures_r2SCAN": {"about": "The atoms are those nearest the guest, in Å from it, with z along the fault's normal.", "cell_ang": [[7.318, -5.175, 0.0], [1.83, 10.35, 0.0], [0.457, -1.294, 22.59]], "at_a_height_of_-1.22_ang": ["W -0.896 2.524 -0.011", "W 0.896 -2.530 -0.014", "W 1.361 -0.008 2.337", "W -1.362 0.007 2.337", "W 2.704 -0.009 0.035", "W -2.707 0.010 0.036", "W -0.913 -1.283 -2.204", "W 0.913 1.283 -2.205", "W -1.806 1.275 -2.226", "W 1.805 -1.276 -2.227", "W -1.820 -2.572 -0.005", "W 1.821 2.573 -0.006", "W -0.468 -2.605 2.430", "W 0.465 2.607 2.431", "W 2.282 -2.570 2.397", "W -2.279 2.568 2.403", "W 0.001 0.000 -4.466", "W 0.000 3.876 -2.229", "W 0.000 -3.877 -2.229", "W 3.660 1.289 -2.227", "W -3.660 -1.290 -2.228", "W 3.659 -2.584 -0.035", "W 3.203 2.588 2.422", "W -3.204 -2.590 2.424", "W 4.114 0.002 2.439", "W 0.459 -1.288 4.643", "W -0.459 1.287 4.644"], "at_the_reference": ["W 0.909 1.282 -2.214", "W -0.910 -1.283 -2.212", "W 0.909 1.282 2.216", "W -0.909 -1.282 2.217", "W -0.909 2.562 0.000", "W 0.909 -2.564 0.000", "W 2.722 -0.004 -0.001", "W -2.724 0.004 0.001", "W -1.811 1.281 -2.214", "W 1.812 -1.281 -2.214", "W 1.814 -1.282 2.219", "W -1.814 1.282 2.219", "W -1.818 -2.570 0.000", "W 1.819 2.571 -0.001", "W 0.000 0.000 4.467", "W 0.000 0.000 -4.467", "W -0.001 3.876 -2.227", "W 0.001 -3.876 -2.227", "W 3.656 1.290 -2.228", "W -3.656 -1.290 -2.228", "W 0.000 3.876 2.231", "W 0.000 -3.875 2.231", "W 3.656 1.291 2.231", "W -3.655 -1.290 2.231", "W -3.659 2.588 0.000"]}, "notes_on_the_results": {"doubts": ["The two farthest sites differ by 0.039 eV, or 4% of the largest energy near the fault, so the reference is that uncertain."]}, "run_times": ["r²SCAN relaxation of the perfect crystal, in the DFT code (1 atoms): 11 s on 8 vCPUs (AMD EPYC).", "r²SCAN single points of the perfect crystal, in the DFT code (10 atoms): 65 s on 8 vCPUs (AMD EPYC).", "r²SCAN relaxations and single points along a slip, in the DFT code (10 atoms): 634 s on 16 vCPUs (AMD EPYC).", "a search of a guest's sites and forms on the learned potential PET-MAD (120 atoms): 18 s on 16 vCPUs (Intel Xeon).", "r²SCAN runs of the wide cell without a guest, in the DFT code, 2 runs (120 atoms): 346 to 864 s each on 16 vCPUs (AMD EPYC, Intel Xeon).", "r²SCAN relaxation and single point of a guest at one site, in the DFT code, 5 runs (119 atoms): 1,067 to 3,061 s each on 16 vCPUs (AMD EPYC 9R45, Intel Xeon, Intel Xeon 6975P-C).", "PBEsol search for the perfect crystal's volume, in the DFT code (1 atoms): 5 s on 8 vCPUs (AMD EPYC).", "PBEsol single points on r²SCAN's structures, in the DFT code, 3 runs (119 atoms): 958 to 1,262 s each on 16 vCPUs (AMD EPYC 9755, Intel Xeon 6975P-C).", "RPBE search for the perfect crystal's volume, in the DFT code (1 atoms): 5 s on 8 vCPUs (AMD EPYC).", "RPBE single points on r²SCAN's structures, in the DFT code, 3 runs (119 atoms): 1,352 to 1,611 s each on 16 vCPUs (Intel Xeon)."]}